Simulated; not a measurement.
{"series": "Paramagnetic pairs with Al on a site of B in bulk hexagonal BN, at the charge 0", "what_changes": "its partner (a small v is a vacancy)", "about": "These values are gathered from the members' own records, and the series may have further members that aren't given here. A pair of members is compared in the methods that have both. The methods disagree on it if two put it in opposite orders, each by more than any stated margin, and it's otherwise too close to tell if one is within that margin. Signs are counted likewise. A percentage is null where the mean size is within the margin. Agreement between methods doesn't show that they're right.", "quantities": [{"quantity": "the principal hyperfine coupling of ¹¹B, for the shell and along the axis where it's largest in HSE06, in MHz", "methods_and_checks": ["These are calculated by DFT in VASP, in HSE06, a dielectric-dependent PBE0, r²SCAN and PBEsol, all at HSE06's static structure, with no spin–orbit coupling. Even in the hybrids, a small isotropic part can be off by tens of per cent or more for that reason, as each record's tests on radicals show. Each cell has one k-point. For the same spin density a coupling goes as 1/S. Against measured couplings, HSE06's median error in size was 7% for nuclei other than transition-metal guests' own, which passed our check, and 39% for those, which missed it: d³ and d⁵ ions were too small, and the d⁷ and d⁸ ions of Co, Ni and Cu too large."], "members": [{"member": "Be_B, S = 1/2", "HSE06": -29.0, "DD-PBE0": -29.3, "r²SCAN": -31.4, "PBEsol": -19.9}, {"member": "C_B, S = 1/2", "HSE06": 13.0, "DD-PBE0": 13.1, "r²SCAN": 16.9, "PBEsol": 12.5}, {"member": "O_N, S = 1/2", "HSE06": 60.1, "DD-PBE0": 60.0, "r²SCAN": 76.5, "PBEsol": 54.1}, {"member": "Si_B, S = 1/2", "HSE06": -2.57, "DD-PBE0": -2.59, "r²SCAN": -2.57, "PBEsol": -2.34}, {"member": "v_N, S = 1/2", "HSE06": 293.0, "DD-PBE0": 295.0, "r²SCAN": 307.0, "PBEsol": 254.0}], "agreement": {"margin": 1.0, "all methods": {"on_each_member's_sign": {"agree": 5, "disagree": 0}, "on_each_pair's_order": {"agree": 10, "disagree": 0}}, "DD-PBE0 against HSE06": {"on_each_member's_sign": {"agree": 5, "disagree": 0}, "on_each_pair's_order": {"agree": 10, "disagree": 0}, "mean_difference": 0.336, "mean_absolute_difference_as_percent_of_the_mean_size": 0.6, "mean_absolute_difference_in_changes_between_members_as_percent_of_their_mean_size": 0.7}, "r²SCAN against HSE06": {"on_each_member's_sign": {"agree": 5, "disagree": 0}, "on_each_pair's_order": {"agree": 10, "disagree": 0}, "mean_difference": 6.38, "mean_absolute_difference_as_percent_of_the_mean_size": 9.2, "mean_absolute_difference_in_changes_between_members_as_percent_of_their_mean_size": 7.3}, "PBEsol against HSE06": {"on_each_member's_sign": {"agree": 5, "disagree": 0}, "on_each_pair's_order": {"agree": 10, "disagree": 0}, "mean_difference": -7.23, "mean_absolute_difference_as_percent_of_the_mean_size": 13.8, "mean_absolute_difference_in_changes_between_members_as_percent_of_their_mean_size": 14.5}}}, {"quantity": "the principal hyperfine coupling of ¹⁴N, for the shell and along the axis where it's largest in HSE06, in MHz", "methods_and_checks": ["These are calculated by DFT in VASP, in HSE06, a dielectric-dependent PBE0, r²SCAN and PBEsol, all at HSE06's static structure, with no spin–orbit coupling. Even in the hybrids, a small isotropic part can be off by tens of per cent or more for that reason, as each record's tests on radicals show. Each cell has one k-point. For the same spin density a coupling goes as 1/S. Against measured couplings, HSE06's median error in size was 7% for nuclei other than transition-metal guests' own, which passed our check, and 39% for those, which missed it: d³ and d⁵ ions were too small, and the d⁷ and d⁸ ions of Co, Ni and Cu too large."], "members": [{"member": "Be_B, S = 1/2", "HSE06": 90.5, "DD-PBE0": 91.3, "r²SCAN": 104.0, "PBEsol": 64.7}, {"member": "C_B, S = 1/2", "HSE06": -5.79, "DD-PBE0": -5.92, "r²SCAN": -4.17, "PBEsol": -4.07}, {"member": "O_N, S = 1/2", "HSE06": 39.7, "DD-PBE0": 39.9, "r²SCAN": 43.5, "PBEsol": 34.9}, {"member": "Si_B, S = 1/2", "HSE06": 26.2, "DD-PBE0": 26.3, "r²SCAN": 28.0, "PBEsol": 24.9}, {"member": "v_N, S = 1/2", "HSE06": 20.5, "DD-PBE0": 20.5, "r²SCAN": 21.7, "PBEsol": 17.6}], "agreement": {"margin": 1.0, "all methods": {"on_each_member's_sign": {"agree": 5, "disagree": 0}, "on_each_pair's_order": {"agree": 10, "disagree": 0}}, "DD-PBE0 against HSE06": {"on_each_member's_sign": {"agree": 5, "disagree": 0}, "on_each_pair's_order": {"agree": 10, "disagree": 0}, "mean_difference": 0.194, "mean_absolute_difference_as_percent_of_the_mean_size": 0.7, "mean_absolute_difference_in_changes_between_members_as_percent_of_their_mean_size": 1.0}, "r²SCAN against HSE06": {"on_each_member's_sign": {"agree": 5, "disagree": 0}, "on_each_pair's_order": {"agree": 10, "disagree": 0}, "mean_difference": 4.38, "mean_absolute_difference_as_percent_of_the_mean_size": 12.0, "mean_absolute_difference_in_changes_between_members_as_percent_of_their_mean_size": 12.6}, "PBEsol against HSE06": {"on_each_member's_sign": {"agree": 5, "disagree": 0}, "on_each_pair's_order": {"agree": 10, "disagree": 0}, "mean_difference": -6.62, "mean_absolute_difference_as_percent_of_the_mean_size": 20.0, "mean_absolute_difference_in_changes_between_members_as_percent_of_their_mean_size": 27.6}}}]}